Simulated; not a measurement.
{"material": "amorphous Mg₃₆Si₃₂Al₂₂Ti₁₀ oxide", "family": "silicate, aluminate and oxynitride glasses", "design": {"Al": 22, "Mg": 36, "Sr": 0, "La": 0, "Y": 0, "Sc": 0, "Ta": 0, "Ti": 10, "nitrogen": 0}, "nominal_atomic_percent": {"Mg": 14.23, "Si": 12.65, "Al": 8.7, "Ti": 3.95, "O": 60.47}, "method": "One small cell of this glass, which a learned potential quenched from the melt. r²SCAN in the DFT code relaxed the atoms without spin, in a cell whose volume the potential had set, and HSE06 was run on the result. A gap lies between a cell's highest filled and lowest empty levels at Γ, so tail and defect states count. The formation energy is from the elements' crystals and O₂ and N₂ molecules, with no correction. The quench is many orders of magnitude faster than any real melt's, and the glass has no hydrogen or pores, so a deposited film may be denser or lighter. This composition may crystallise or unmix when it is really melted.", "check_against_measurements": "None of these values has been checked against measurements.", "atoms_in_the_cell": {"Al": 8, "Mg": 11, "O": 49, "Si": 10, "Ti": 3}, "shows_crystalline_order": false, "formation_energy_ev_per_atom": -2.996, "r2scan_gap_ev": 3.725, "hse06_gap_ev": 5.04, "relaxation": {"converged": true, "steps": 7, "energy_change_ev": -0.095, "largest_force_left_ev_per_angstrom": 0.055}, "structure_from_the_learned_potential": {"cubic_cell_side_angstrom": 10.021, "positions_angstrom": {"Al": [[9.176, 4.734, 3.796], [5.459, 2.926, 8.201], [9.149, 0.763, 9.36], [5.379, 2.97, 1.3], [8.595, 2.336, 1.609], [1.429, 8.541, 9.881], [4.108, 7.304, 4.229], [3.538, 1.705, 5.795]], "Mg": [[2.871, 4.605, 2.557], [6.647, 6.491, 1.547], [2.821, 4.124, 6.821], [2.662, 7.106, 7.058], [0.078, 4.848, 7.144], [6.656, 5.834, 8.461], [9.439, 7.663, 2.444], [8.724, 8.238, 7.372], [1.516, 1.249, 8.065], [4.14, 8.292, 9.963], [1.223, 9.75, 5.125]], "O": [[4.158, 2.7, 7.114], [6.241, 9.162, 5.446], [7.044, 2.882, 1.303], [7.573, 5.167, 2.994], [2.801, 6.247, 3.681], [6.932, 7.23, 7.115], [0.052, 4.883, 0.269], [7.874, 9.601, 8.67], [6.178, 4.067, 4.961], [4.333, 1.614, 1.612], [9.598, 6.518, 8.153], [0.508, 9.746, 9.078], [8.721, 4.444, 5.632], [4.378, 8.872, 3.559], [1.344, 3.625, 8.165], [5.5, 6.405, 3.607], [9.836, 6.557, 3.941], [4.79, 1.199, 4.766], [4.398, 7.4, 6.031], [6.758, 4.0, 7.507], [0.163, 7.471, 0.625], [4.968, 4.188, 2.553], [6.539, 0.259, 3.032], [7.63, 8.118, 2.069], [9.237, 9.614, 6.041], [9.441, 1.626, 7.766], [8.318, 0.51, 1.128], [7.633, 2.008, 5.934], [5.307, 9.001, 8.022], [1.609, 5.575, 6.134], [5.969, 9.371, 0.466], [1.704, 7.834, 5.222], [3.831, 5.411, 8.013], [7.813, 6.216, 9.999], [2.584, 7.76, 8.865], [9.735, 2.27, 0.25], [2.602, 2.991, 4.984], [9.306, 3.024, 3.057], [5.025, 3.834, 9.706], [5.046, 6.44, 0.12], [2.622, 9.294, 0.967], [0.156, 1.786, 5.227], [2.283, 1.79, 9.824], [2.398, 0.57, 6.473], [6.04, 1.453, 8.847], [1.689, 0.8, 3.28], [0.992, 4.596, 3.848], [2.789, 4.861, 0.521], [1.871, 2.953, 1.998]], "Si": [[1.374, 6.276, 4.605], [6.325, 9.928, 8.943], [7.346, 3.615, 6.001], [5.718, 8.169, 6.612], [9.423, 6.254, 9.771], [4.045, 5.227, 9.6], [6.054, 4.891, 3.583], [9.053, 1.202, 6.241], [7.1, 9.583, 1.708], [5.441, 9.903, 4.19]], "Ti": [[2.643, 1.109, 1.548], [1.268, 3.458, 0.011], [1.163, 2.579, 3.837]]}}, "structure_relaxed_by_dft": {"cubic_cell_side_angstrom": 10.021, "positions_angstrom": {"Al": [[9.193, 4.706, 3.795], [5.462, 2.933, 8.205], [9.156, 0.76, 9.354], [5.389, 2.971, 1.303], [8.602, 2.329, 1.611], [1.426, 8.538, 9.887], [4.108, 7.315, 4.23], [3.551, 1.703, 5.801]], "Mg": [[2.845, 4.602, 2.564], [6.624, 6.484, 1.527], [2.83, 4.128, 6.817], [2.633, 7.135, 7.042], [0.086, 4.842, 7.152], [6.62, 5.825, 8.46], [9.395, 7.63, 2.451], [8.702, 8.229, 7.343], [1.523, 1.24, 8.058], [4.123, 8.313, 9.928], [1.247, 9.749, 5.152]], "O": [[4.164, 2.708, 7.118], [6.222, 9.187, 5.48], [7.055, 2.877, 1.263], [7.582, 5.17, 2.984], [2.803, 6.255, 3.675], [6.91, 7.228, 7.12], [0.049, 4.889, 0.236], [7.876, 9.594, 8.654], [6.189, 4.054, 4.957], [4.35, 1.605, 1.607], [9.593, 6.532, 8.143], [0.516, 9.748, 9.077], [8.722, 4.438, 5.643], [4.383, 8.888, 3.585], [1.356, 3.62, 8.177], [5.506, 6.406, 3.623], [9.828, 6.568, 3.963], [4.803, 1.236, 4.744], [4.381, 7.419, 6.037], [6.775, 3.988, 7.505], [0.134, 7.474, 0.63], [4.988, 4.194, 2.548], [6.549, 0.279, 3.043], [7.593, 8.107, 2.073], [9.243, 9.614, 6.034], [9.439, 1.619, 7.764], [8.34, 0.485, 1.15], [7.639, 1.996, 5.924], [5.287, 8.992, 8.053], [1.61, 5.573, 6.139], [5.968, 9.392, 0.47], [1.7, 7.83, 5.227], [3.854, 5.412, 8.006], [7.802, 6.215, 9.988], [2.568, 7.747, 8.863], [9.736, 2.259, 0.25], [2.602, 2.982, 4.987], [9.294, 3.01, 3.069], [5.031, 3.85, 9.709], [5.028, 6.451, 0.125], [2.619, 9.306, 0.954], [0.185, 1.78, 5.261], [2.294, 1.817, 9.813], [2.438, 0.552, 6.484], [6.052, 1.448, 8.826], [1.671, 0.795, 3.279], [0.998, 4.608, 3.853], [2.784, 4.878, 0.524], [1.881, 2.94, 1.997]], "Si": [[1.376, 6.266, 4.604], [6.326, 9.924, 8.941], [7.354, 3.599, 5.997], [5.7, 8.172, 6.62], [9.411, 6.261, 9.754], [4.03, 5.234, 9.594], [6.073, 4.894, 3.583], [9.057, 1.196, 6.244], [7.098, 9.59, 1.714], [5.45, 9.928, 4.201]], "Ti": [[2.658, 1.127, 1.527], [1.274, 3.447, 0.019], [1.167, 2.533, 3.845]]}}, "run_times": ["a learned potential's quench at 7 K/ps in LAMMPS, 4 melts to a run, 4 runs (400 to 402 atoms): 3,208 to 3,934 s each on 4 vCPUs (AMD EPYC, Intel Xeon).", "a learned potential's quench of 6 small cells in LAMMPS (81 atoms): 239 s on 4 vCPUs (AMD EPYC).", "r²SCAN relaxation, 6 runs (76 to 83 atoms): 26 to 110 s each on 16 vCPUs (AMD EPYC, Intel Xeon).", "r²SCAN single point, 6 runs (76 to 83 atoms): 6 to 19 s each on 16 vCPUs (AMD EPYC, Intel Xeon).", "HSE06 single point, 6 runs (76 to 83 atoms): 11 to 55 s each on 16 vCPUs (AMD EPYC, Intel Xeon)."]}